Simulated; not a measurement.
{"property": "local vibrational modes of a defect", "host": "4H-SiC", "formula": "SiC", "defect": "an interstitial H", "symbol": "H_i", "charge": "+1", "space_group_of_the_host": "P6_3mc", "series": ["Local modes of an interstitial atom in 4H-SiC", "Local modes of H_i in 4H-SiC, by charge", "Local modes of H_i(+1) across hosts"], "method": "Every value is calculated by DFT, and not measured, in the plane-wave PAW program VASP 6.6.1, and is in the meta-GGA r²SCAN unless it's under another method's name. The cell has 96 sites, on the lattice of r²SCAN in our DFT code, with one mean-value k-point, a cutoff of 500 eV and the PAW files C_GW_new, H_GW and Si. Its charge has a uniform background, and its forces no correction for that. Each run began with a rough one in PBEsol, from neutral atoms, whose mismatch in charge can set off a BRMIX warning there. The form and spin that it starts from were the lowest at this charge in HSE06, in a search of many sites, shapes and spins in our DFT code, on an earlier build, in which this charge is stable for some Fermi levels. That leaves out states whose carrier spreads into the host's bands. Such a search misses a lower form in about 4% of cases. r²SCAN relaxed that start, and moved the light atom (H#1) by ±0.02 Å along three axes. The other force constants began as the perfect supercell's in r²SCAN, with guessed springs for new bonds. Those that a local mode needs were then calculated, by further moves along it, until at least 95% of it lay along calculated moves. That analysis is by our own code. To compare methods, the screened hybrid HSE06 and the GGAs PBEsol and RPBE were each set to relax the defect in that cell, and to move it there along the highest of those modes, up to three (only the highest of a degenerate set), allowing for a small change in their shape. All keep that one lattice. Each method's own would change its values. A stretch's anharmonic levels solve Schrödinger's equation on r²SCAN's curve along that mode alone. That leaves out its coupling to bends, rotation and the neighbours' own motion, which matters most for H between two atoms or in a strong hydrogen bond. There is no dispersion term, spin–orbit coupling, temperature or zero-point expansion of the lattice.", "lab_check": "For modes of H, r²SCAN passed a check against 43 measured lines, mostly stretches, in Si, Ge, III–V and II–VI compounds and oxides. Taking the anharmonic fundamental where one is given, it was 3.3% off on average and 12% at worst, and its changes between defects in one host were 15% off, with the right sign in all 61 that were over 3%. Ten of those stretches have only a harmonic value, which was 5% too high on average. With the same anharmonic shifts, HSE06 was about 4% off (mostly too high), PBEsol 6% (mostly too low) and RPBE 3%. Over both H and heavier atoms, 45 isotope shifts were 4.6% off. Most of the measured lines were read in abstracts, reviews and tables, and no mode in a gap of the host's bands was among them.", "known_error": "In 95 defects in oxides, nitrides and other crystals with wide gaps, a cell of about twice this size changed local modes by 0.5% on average and 2.6% at most, but for one that relaxed otherwise. A 2×2×2 k-mesh changed those of about 120 defects by 0.2% on average and 3% at most. Harder PAW files at 950 eV changed 115 defects' modes by 0.5% on average and 7% at most. Moving every atom changed three defects' by at most 0.2%. A mode near a band's edge can count as local in one cell and not in another, and one can be missed if it's weakly localised, above all in a gap, or if it lies mostly on a displaced neighbour. Under 1,000 cm⁻¹ HSE06's values, which come from its forces, are now and then rough. ", "definitions": "A local mode here lies outside the perfect crystal's phonon bands (over 1% above their top, or in a gap and 2.5% clear of them), and has at least 30% of its kinetic energy on the light atoms and their neighbours. The defect's other atoms may have modes of their own, which are given apart, and only where they were calculated and lie over 2% above the bands. The point group is that of the atoms within about 3 Å of the defect, to 0.05 Å. Modes that it makes degenerate are given as one, at their mean, since the cell's shape and its k-points can split them, and can lower the point group too. Wavenumbers are harmonic unless they're called anharmonic, and are for each element's commonest isotope. Whether a mode shows in infrared absorption or Raman scattering isn't calculated. A light atom's force constants and own wavenumbers are with every other atom held, along its three principal axes, and aren't lines of a spectrum. Its quartiles are those of the wavenumbers among which its kinetic energy along that axis is shared once all atoms move. Inside the host's bands these are rough, since they rest mostly on the perfect crystal's force constants, and are no sharp lines. A small v is a vacancy.", "structure_in_r²SCAN": {"shape": "One H lies between the sites, with 1 C at 1.11 Å.", "point_group": "Cs", "atoms_Å": {"H#1": "0.000 0.000 0.000", "C#2": "0.024 -1.110 0.064", "Si#3": "0.020 -1.170 -1.867", "Si#4": "-1.652 -0.248 0.785", "Si#5": "1.683 -0.251 0.781"}, "largest_force_left_eV/Å": 0.009}, "electrons_in_r²SCAN": {"net_spin_μB": 0, "least_gap_within_one_spin_at_the_k_point_eV": 3.1, "energies_of_other_net_spins_above_it_unrelaxed_eV": {"2 μB": 3.07}}, "top_of_the_host's_phonon_bands_in_r²SCAN": "956 cm⁻¹, from the force constants of a perfect cell of 160 sites. Those lack the long-range field of the longest longitudinal optical waves, which may lie higher, or in a gap. Without that field a gap among the optical bands can also close, and a mode in it then isn't listed.", "local_modes": [{"r²SCAN_wavenumber_cm⁻¹": 2770, "degeneracy": 1, "lies": "190% above the host's phonon bands", "motion": "It mainly stretches C#2–H#1.", "shares_of_its_kinetic_energy": {"H#1": 0.92, "C#2": 0.08}, "moves_for_a_longest_of_1": {"H#1": "-0.01 1.00 -0.08", "C#2": "0.00 -0.08 0.01"}, "changes_of_bonds_with_those_moves": {"H#1–C#2": 1.08}, "direction_of_H#1's_move": "85° from the c axis", "isotopes_in_r²SCAN": [{"change": "D in place of H at H#1", "wavenumber_cm⁻¹": 2039, "shift_cm⁻¹": -731.0, "ratio_of_H's_to_D's": 1.358}, {"change": "¹³C in place of ¹²C at C#2", "wavenumber_cm⁻¹": 2762, "shift_cm⁻¹": -8.4}], "anharmonic_in_r²SCAN": {"fundamental_cm⁻¹": 2570, "change_from_the_harmonic_%": -7.2, "first_overtone_cm⁻¹": 4924, "fundamental_with_D_cm⁻¹": 1932, "ratio_of_H's_to_D's": 1.33, "change_in_C#2–H#1_in_Å_and_energy_in_eV": ["-0.291 2.183", "-0.146 0.385", "0.000 0.000", "0.146 0.202", "0.291 0.588", "0.437 0.964", "0.582 1.252"], "notes": ["Of the terms that are left out, the neighbours' giving way to its mean pull would by itself lower it by roughly 1%."]}, "by_method_cm⁻¹": {"r²SCAN": 2770, "HSE06": 2777, "PBEsol": 2597, "RPBE": 2668}, "methods'_range_as_%_of_their_mean": 6.6}, {"r²SCAN_wavenumber_cm⁻¹": 987, "degeneracy": 1, "lies": "3% above the host's phonon bands, but so near them that the longest longitudinal optical waves, which the cell lacks, may reach it", "motion": "H#1 moves across its bond to C#2: a bend, or wag.", "shares_of_its_kinetic_energy": {"H#1": 0.6, "Si#4": 0.08, "C#2": 0.06, "Si#5": 0.06}, "moves_for_a_longest_of_1": {"H#1": "-1.00 0.00 0.09", "C#2": "-0.09 0.01 0.00", "Si#4": "0.06 0.02 -0.03", "Si#5": "0.05 -0.02 0.03"}, "direction_of_H#1's_move": "85° from the c axis", "isotopes_in_r²SCAN": [{"change": "D in place of H at H#1", "no_value": "It then mixes with other modes, or no longer counts as local."}], "by_method_cm⁻¹": {"r²SCAN": 987, "HSE06": 1025, "PBEsol": 953, "RPBE": 974}, "methods'_range_as_%_of_their_mean": 7.3}, {"r²SCAN_wavenumber_cm⁻¹": 682, "degeneracy": 1, "lies": "in the gap between the host's phonon bands, from 627 to 740 cm⁻¹", "motion": "It's mostly a motion of other atoms, with under a tenth of its kinetic energy on H#1.", "shares_of_its_kinetic_energy": {"C#2": 0.61, "Si#3": 0.08, "H#1": 0.04}, "moves_for_a_longest_of_1": {"H#1": "0.07 0.49 0.66", "C#2": "0.02 0.37 -0.93", "Si#3": "0.00 -0.10 0.21", "Si#4": "0.01 0.00 0.10", "Si#5": "-0.02 0.00 0.09"}, "isotopes_in_r²SCAN": [{"change": "D in place of H at H#1", "no_value": "It then mixes with other modes, or no longer counts as local."}, {"change": "¹³C in place of ¹²C at C#2", "wavenumber_cm⁻¹": 666, "shift_cm⁻¹": -16.8}], "by_method_cm⁻¹": {"r²SCAN": 682, "HSE06": 688, "PBEsol": 648, "RPBE": 664}, "methods'_range_as_%_of_their_mean": 6.0}], "light_atoms_in_r²SCAN": [{"atom": "H#1", "neighbours_Å": {"C#2": 1.112}, "principal_axes": [{"axis": "0.02 -1.00 0.08", "force_constant_eV/Å²": 26.3, "own_wavenumber_cm⁻¹": 2663, "quartiles_cm⁻¹": [2770, 2770, 2770]}, {"axis": "0.99 0.00 -0.13", "force_constant_eV/Å²": 2.65, "own_wavenumber_cm⁻¹": 846, "quartiles_cm⁻¹": [740, 990, 990]}, {"axis": "0.13 0.08 0.99", "force_constant_eV/Å²": 1.64, "own_wavenumber_cm⁻¹": 665, "quartiles_cm⁻¹": [470, 730, 800]}], "harmonic_zero_point_energy_saved_by_D_meV": 72}], "bonds_by_method_Å": {"H#1–C#2": {"r²SCAN": 1.112, "HSE06": 1.115, "PBEsol": 1.134, "RPBE": 1.124}}, "host_crystal": {"primitive_cell_Å": ["3.0779 0.0000 0.0000", "-1.5390 2.6655 0.0000", "0.0000 0.0000 10.0772"], "supercell_matrices": {"96 sites": [[4, 2, 0], [-2, 2, 0], [1, 2, 1]]}}, "run_times": ["r²SCAN relaxation, force constants and local modes, in VASP, in the small cell (97 atoms): 3,471 s on 16 vCPUs (AMD EPYC).", "HSE06 relaxation and displacements, in VASP, in the small cell (97 atoms): 1,277 s on 32 vCPUs (AMD EPYC).", "PBEsol relaxation and displacements, in VASP, in the small cell (97 atoms): 279 s on 16 vCPUs (AMD EPYC).", "RPBE relaxation and displacements, in VASP, in the small cell (97 atoms): 427 s on 16 vCPUs (AMD EPYC).", "r²SCAN single point at another spin, in VASP, in the small cell (97 atoms): 90 s on 16 vCPUs (AMD EPYC)."]}